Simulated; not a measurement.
{"reaction": "SiH(CH3)3 + OH → Si(CH3)3 + H2O", "what": "Abstraction in the gas: OH takes H from Si.", "about": "One reaction of two uncharged molecules in the gas. The first is a precursor for atomic layer or chemical vapour deposition, a fragment of one or the product of its earlier exchanges, and the other a co-reactant, etchant, by-product or radical that it may meet. Such reactions run where doses overlap, and are only analogues of those on a surface. The reaction was listed by rule, so the same pair may react faster in another way, and its molecules may never have been made. Each is taken as a monomer, though some, such as BH3 and many of Al's, dimerise. Formulas show which atoms are joined, and no multiple bonds.", "method": {"program": "PySCF 2.15.1, in Gaussian basis sets with density fitting. Elements beyond Kr have scalar-relativistic core potentials, and lighter ones no relativity.", "search": "The learned potential OrbMol-v2 searched each molecule's shapes, conformers and spins. It sought the path from random guesses with the bonds half made, and by drawing the free molecules together, and followed each saddle down on both sides. Isomers of one complex are taken to interconvert freely.", "structures": "The lowest few forms of each molecule and the lowest path's saddles were relaxed in ωB97X-D3(BJ), in def2-TZVP with def2-SVP on C and H. So were that path's intermediates, and the reactants' complex and the deepest one where the potential binds them by over 34 kJ/mol, in one whole spin. That functional also gave the harmonic vibrations (by finite differences), the dipoles, the Mayer bond orders and the Hirshfeld charges, whose free atoms are spherical, spin-restricted Hartree–Fock ones.", "energies": "Single points on those structures in def2-TZVPD, with no counterpoise correction. ωB97M-V is the main method, and each molecule has the spin that is lowest in it. Open shells are unrestricted, and so is a singlet saddle, pair's complex or molecule with a partly filled d shell, where ωB97X-D3(BJ) finds that lower. Those states were tested for stability only in that functional, from which the others start. The d⁰ molecules of Cr, Ru and Os were tested too, unless a doubt says otherwise, but are taken as open shells only where all four functionals prefer that by 8 kJ/mol or more, since exact exchange favours it. Other singlet molecules are restricted and untested. r²SCAN has no exact exchange, and usually puts barriers too low. Spin–orbit coupling is left out, but for the levels of free O, OH and halogen atoms, which are from separate first-order PBE0 runs in our DFT code.", "CCSD(T)": "On restricted Hartree–Fock orbitals with a frozen core, in def2-TZVPP, plus MP2's change on going to def2-QZVPP. It isn't extrapolated to a complete basis. Transition metals' outer s and p shells, and the d shells of Ga to Br and In to I, are correlated in these valence bases with no counterpoise correction, which overbinds their saddles and complexes (by up to 26 kJ/mol, or 39%, in a few tests in MP2).", "thermal_terms": "Ideal gases at 1 bar, of rigid rotors with unscaled harmonic vibrations, each in one conformer. The entropy of modes under about 100 cm⁻¹ is damped by Grimme's formula. All the methods share these terms.", "rates": "Transition-state theory from the free reactants over each saddle, with Eckart's tunnelling. That is in series with their meeting, as hard spheres 5 Å across, and with the products' parting, by detailed balance with such a meeting (or for a single product, with its falling apart at kT/h). They're forward rates, in the limit of high pressure, with any complex in a steady state. An error of 10 kJ/mol changes one eightfold at 300 °C. The shared entropies' error can be tenfold too, and isn't in the spread."}, "known_errors": ["Against measurements on small molecules, ωB97M-V missed three of our five marks. Its reaction enthalpies are off by 7 kJ/mol on average (8%) in 27 cases with no transition metal, which passed, and by 20 (24%) in 14 with one, which missed. Its 16 rates of abstraction are off threefold on average, which passed. Its 12 other rates are off twentyfold, and their changes between like cases by 106%, which missed. The worst are its only two of transition metals: Ti(NMe2)4 with NH3 is ten million times too slow, for no known reason, and Fe(CO)4 with H2, which changes spin, 20,000 times too fast. Its 20 activation energies are off by 7 kJ/mol (42%), which missed. In that order CCSD(T), which lacks that Ti case, is off by 6%, 16%, elevenfold, eightfold and 21%. Four more cases have no calculated rate. Nearly all the rates are of silanes and germanes, and none is of Mo, W, Ru, Rh or Ir, nor of an exchange between centres, a silylation, an addition to an oxo or a transfer of O.", "In 47 random cases with a rate, most of them small, a separate search from other random starts gave one over ten times higher in 1 (2%), by 300,000 times, and over ten times lower in 2.", "DFT refines only the potential's lowest saddle for a stage, unless that fails. "], "molecules": {"SiH(CH3)3": {"spin": "singlet", "reacting_bonds": ["Si–H 1.49 Å, order 0.94"], "charges_e": ["Si +0.36"], "dipole_D": 0.64, "symmetry_number": 3}, "OH": {"spin": "doublet", "dipole_D": 1.75, "symmetry_number": 1}, "Si(CH3)3": {"spin": "doublet", "dipole_D": 0.75, "symmetry_number": 3}, "H2O": {"spin": "singlet", "reacting_bonds": ["O–H 0.96 Å, order 1.00"], "dipole_D": 2.05, "symmetry_number": 2}}, "reaction_enthalpy_at_298_K_kJ_mol": {"ωB97M-V": -89.9, "PW6B95-D3(BJ)": -97.5, "PBE0-D3(BJ)": -103.2, "r²SCAN-D4": -101.3, "CCSD(T)": -99.2, "range": "13.3 kJ/mol, 14% of their mean size", "signs": "agree"}, "of_which_zero_point_kJ_mol": 9.2, "reaction_entropy_at_298_K_J_mol_K": 11.0, "ωB97M-V_reaction_free_energy_at_1_bar_kJ_mol": {"100 °C": -93.9, "200 °C": -94.8, "300 °C": -95.7, "400 °C": -96.4}, "paths": [{"whole_spin": "doublet", "tries": 184, "path": "The lowest found. A lower one may exist.", "stages": [{"saddle_between": "the reactants' complex and the products' complex, by descents on the potential, whose saddle is like this one", "imaginary_mode_cm-1": "104i", "enthalpy_over_the_free_reactants_at_298_K_kJ_mol": {"ωB97M-V": -9.2, "PW6B95-D3(BJ)": -10.2, "PBE0-D3(BJ)": -9.7, "r²SCAN-D4": -11.7, "CCSD(T)": -7.1, "range": "4.6 kJ/mol, 48% of their mean size", "signs": "agree"}, "of_which_zero_point_kJ_mol": 2.3, "entropy_at_298_K_J_mol_K": -100.2, "parting": ["Si–H 1.50 Å, order 0.91"], "forming": ["O–H 2.56 Å, order 0.00"], "charge_on_the_first_reactants_atoms_e": -0.01, "spin_on_them": 0.03, "structure_Å": "C 0.00 0.00 0.00; H -0.57 0.64 0.69; H -0.14 0.39 -1.02; H 1.07 0.10 0.26; Si -0.54 -1.79 0.12; H -2.00 -1.85 -0.24; C -0.34 -2.41 1.87; H 0.72 -2.37 2.18; H -0.92 -1.80 2.59; H -0.68 -3.46 1.96; C 0.42 -2.85 -1.08; H 0.09 -3.90 -1.03; H 1.50 -2.82 -0.84; H 0.29 -2.50 -2.11; O -2.53 -4.35 -0.21; H -3.20 -3.68 0.04"}]}], "rates": {"°C": [100, 200, 300, 400], "log10_rate_constant_cm3_per_molecule_and_s": {"ωB97M-V": [-10.5, -10.6, -10.7, -10.8], "PW6B95-D3(BJ)": [-10.3, -10.5, -10.6, -10.7], "PBE0-D3(BJ)": [-10.4, -10.6, -10.7, -10.7], "r²SCAN-D4": [-10.2, -10.4, -10.5, -10.6], "CCSD(T)": [-10.8, -10.9, -10.9, -10.9], "range": [0.6, 0.5, 0.4, 0.3]}, "ωB97M-V_log10_chance_per_collision": [-1.3, -1.5, -1.6, -1.7], "ωB97M-V_limited_at_300_°C_by": "a saddle", "ωB97M-V_tunnelling_factor_at_the_highest_saddle": [1.0, 1.0, 1.0, 1.0]}, "doubts": ["Some of these results are doubtful; see the notes after them."], "notes_on_the_results": {"doubts": ["Its highest saddle lies below the free reactants in electronic energy, where transition-state theory overstates the rate. No barrier was sought on the way into the complex before it."]}, "run_times": ["search over shapes, conformers and spins, with the learned potential OrbMol-v2, 4 runs (2 to 14 atoms): 9 to 17 s each on 4 vCPUs (Intel Xeon).", "ωB97X-D3(BJ) relaxations and vibrations, and single points in four functionals, in PySCF, 4 runs (2 to 14 atoms): 7 to 464 s each on 4 vCPUs (AMD EPYC).", "search for a reaction's path, with the learned potential OrbMol-v2, 2 runs (16 atoms): 227 to 308 s each on 16 vCPUs (AMD EPYC, Intel Xeon).", "ωB97X-D3(BJ) saddle search and vibrations, and single points in four functionals, in PySCF (16 atoms): 611 s on 8 vCPUs (Intel Xeon).", "CCSD(T) in a triple-zeta basis, and MP2 in that and a quadruple-zeta one, in PySCF, 2 runs (13 to 16 atoms): 1,891 to 4,768 s each on 16 vCPUs (AMD EPYC, Intel Xeon).", "CCSD(T) in a triple-zeta basis, and MP2 in that and a quadruple-zeta one, in PySCF (14 atoms): 525 s on 8 vCPUs (Intel Xeon).", "CCSD(T) in a triple-zeta basis, and MP2 in that and a quadruple-zeta one, in PySCF, 2 runs (2 to 3 atoms): 5 s each on 4 vCPUs (AMD EPYC)."]}